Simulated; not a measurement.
{"reaction": "Zn(CH3)2 + AlH3 → ZnH(CH3) + AlH2(CH3)", "what": "Exchange of ligands in the gas: CH3 on Zn changes places with H on the Al of AlH3.", "about": "One reaction of two uncharged molecules in the gas. The first is a precursor for atomic layer or chemical vapour deposition, a fragment of one or the product of its earlier exchanges, and the other a co-reactant, etchant, by-product or radical that it may meet. Such reactions run where doses overlap, and are only analogues of those on a surface. The reaction was listed by rule, so the same pair may react faster in another way, and its molecules may never have been made. Each is taken as a monomer, though some, such as BH3 and many of Al's, dimerise. Formulas show which atoms are joined, and no multiple bonds.", "method": {"program": "PySCF 2.15.1, in Gaussian basis sets with density fitting. Elements beyond Kr have scalar-relativistic core potentials, and lighter ones no relativity.", "search": "The learned potential OrbMol-v2 searched each molecule's shapes, conformers and spins. It sought the path from random guesses with the bonds half made, and by drawing the free molecules together, and followed each saddle down on both sides. Isomers of one complex are taken to interconvert freely.", "structures": "The lowest few forms of each molecule and the lowest path's saddles were relaxed in ωB97X-D3(BJ), in def2-TZVP with def2-SVP on C and H. So were that path's intermediates, and the reactants' complex and the deepest one where the potential binds them by over 34 kJ/mol, in one whole spin. That functional also gave the harmonic vibrations (by finite differences), the dipoles, the Mayer bond orders and the Hirshfeld charges, whose free atoms are spherical, spin-restricted Hartree–Fock ones.", "energies": "Single points on those structures in def2-TZVPD, with no counterpoise correction. ωB97M-V is the main method, and each molecule has the spin that is lowest in it. Open shells are unrestricted, and so is a singlet saddle, pair's complex or molecule with a partly filled d shell, where ωB97X-D3(BJ) finds that lower. Those states were tested for stability only in that functional, from which the others start. The d⁰ molecules of Cr, Ru and Os were tested too, unless a doubt says otherwise, but are taken as open shells only where all four functionals prefer that by 8 kJ/mol or more, since exact exchange favours it. Other singlet molecules are restricted and untested. r²SCAN has no exact exchange, and usually puts barriers too low. Spin–orbit coupling is left out, but for the levels of free O, OH and halogen atoms, which are from separate first-order PBE0 runs in our DFT code.", "CCSD(T)": "On restricted Hartree–Fock orbitals with a frozen core, in def2-TZVPP, plus MP2's change on going to def2-QZVPP. It isn't extrapolated to a complete basis. Transition metals' outer s and p shells, and the d shells of Ga to Br and In to I, are correlated in these valence bases with no counterpoise correction, which overbinds their saddles and complexes (by up to 26 kJ/mol, or 39%, in a few tests in MP2).", "thermal_terms": "Ideal gases at 1 bar, of rigid rotors with unscaled harmonic vibrations, each in one conformer. The entropy of modes under about 100 cm⁻¹ is damped by Grimme's formula. All the methods share these terms.", "rates": "Transition-state theory from the free reactants over each saddle, with Eckart's tunnelling. That is in series with their meeting, as hard spheres 5 Å across, and with the products' parting, by detailed balance with such a meeting (or for a single product, with its falling apart at kT/h). They're forward rates, in the limit of high pressure, with any complex in a steady state. An error of 10 kJ/mol changes one eightfold at 300 °C. The shared entropies' error can be tenfold too, and isn't in the spread."}, "known_errors": ["Against measurements on small molecules, ωB97M-V missed three of our five marks. Its reaction enthalpies are off by 7 kJ/mol on average (8%) in 27 cases with no transition metal, which passed, and by 20 (24%) in 14 with one, which missed. Its 16 rates of abstraction are off threefold on average, which passed. Its 12 other rates are off twentyfold, and their changes between like cases by 106%, which missed. The worst are its only two of transition metals: Ti(NMe2)4 with NH3 is ten million times too slow, for no known reason, and Fe(CO)4 with H2, which changes spin, 20,000 times too fast. Its 20 activation energies are off by 7 kJ/mol (42%), which missed. In that order CCSD(T), which lacks that Ti case, is off by 6%, 16%, elevenfold, eightfold and 21%. Four more cases have no calculated rate. Nearly all the rates are of silanes and germanes, and none is of Mo, W, Ru, Rh or Ir, nor of an exchange between centres, a silylation, an addition to an oxo or a transfer of O.", "In 47 random cases with a rate, most of them small, a separate search from other random starts gave one over ten times higher in 1 (2%), by 300,000 times, and over ten times lower in 2.", "DFT refines only the potential's lowest saddle for a stage, unless that fails. "], "molecules": {"Zn(CH3)2": {"spin": "singlet", "reacting_bonds": ["Zn–C 1.94 Å, order 1.01"], "charges_e": ["Zn +0.48"], "dipole_D": 0.0, "symmetry_number": 6}, "AlH3": {"spin": "singlet", "reacting_bonds": ["Al–H 1.59 Å, order 0.95"], "charges_e": ["Al +0.49"], "dipole_D": 0.0, "symmetry_number": 6}, "ZnH(CH3)": {"spin": "singlet", "reacting_bonds": ["Zn–H 1.54 Å, order 0.94"], "charges_e": ["Zn +0.41"], "dipole_D": 0.52, "symmetry_number": 3}, "AlH2(CH3)": {"spin": "singlet", "reacting_bonds": ["Al–C 1.95 Å, order 1.07"], "charges_e": ["Al +0.52"], "dipole_D": 0.82, "symmetry_number": 2}}, "reaction_enthalpy_at_298_K_kJ_mol": {"ωB97M-V": -18.4, "PW6B95-D3(BJ)": -16.7, "PBE0-D3(BJ)": -17.4, "r²SCAN-D4": -18.9, "CCSD(T)": -8.8, "range": "10.1 kJ/mol, 63% of their mean size", "signs": "agree"}, "of_which_zero_point_kJ_mol": 1.2, "reaction_entropy_at_298_K_J_mol_K": 13.4, "ωB97M-V_reaction_free_energy_at_1_bar_kJ_mol": {"100 °C": -23.5, "200 °C": -25.1, "300 °C": -26.7, "400 °C": -28.3}, "paths": [{"whole_spin": "singlet", "tries": 64, "path": "The lowest found. A lower one may exist.", "stages": [{"no_barrier": "On the potential the free reactants can fall together into the products' complex with no barrier. ωB97X-D3(BJ) single points at 22 places on that approach, from +1 to -143 kJ/mol over those molecules in their lowest spins, show none over 4 kJ/mol, though one between two of them wouldn't show, and that functional and basis tend to bind more than ωB97M-V does."}], "lowest_complexes_found": [{"what": "the products' complex", "enthalpy_over_the_free_reactants_at_298_K_kJ_mol": {"ωB97M-V": -111.3, "PW6B95-D3(BJ)": -117.9, "PBE0-D3(BJ)": -122.6, "r²SCAN-D4": -126.9, "range": "15.6 kJ/mol, 13% of their mean size", "signs": "agree"}, "entropy_at_298_K_J_mol_K": -122.8, "parting": ["Zn–C 3.86 Å, order 0.00", "Al–H 1.74 Å, order 0.47"], "forming": ["Zn–H 1.75 Å, order 0.49", "Al–C 1.95 Å, order 1.10"], "other_bonds_between_the_two": ["Zn–Al 2.53 Å, order 0.32", "Zn–H 1.75 Å, order 0.48"], "charge_on_the_first_reactants_atoms_e": 0.06}]}], "rates": {"no_saddle": "The methods enter only by the reaction's free energy, so their agreement says nothing of the rate's error.", "°C": [100, 200, 300, 400], "log10_rate_constant_cm3_per_molecule_and_s": {"ωB97M-V": [-9.3, -9.3, -9.2, -9.2], "PW6B95-D3(BJ)": [-9.3, -9.3, -9.2, -9.2], "PBE0-D3(BJ)": [-9.3, -9.3, -9.2, -9.2], "r²SCAN-D4": [-9.3, -9.3, -9.2, -9.2], "CCSD(T)": [-9.3, -9.3, -9.3, -9.2], "range": [0.0, 0.0, 0.1, 0.0]}, "ωB97M-V_log10_chance_per_collision": [0.0, 0.0, 0.0, 0.0], "ωB97M-V_limited_at_300_°C_by": "the reactants' meeting, so this is only a ceiling, and the need to line up can make the real rate far lower"}, "run_times": ["search over shapes, conformers and spins, with the learned potential OrbMol-v2, 4 runs (4 to 9 atoms): 13 to 23 s each on 4 vCPUs (AMD EPYC, Intel Xeon).", "ωB97X-D3(BJ) relaxations and vibrations, and single points in four functionals, in PySCF, 4 runs (4 to 9 atoms): 15 to 146 s each on 4 vCPUs (AMD EPYC).", "search for a reaction's path, with the learned potential OrbMol-v2 (13 atoms): 238 s on 16 vCPUs (AMD EPYC).", "ωB97X-D3(BJ) single points along a path, in PySCF (13 atoms): 128 s on 8 vCPUs (Intel Xeon).", "ωB97X-D3(BJ) relaxation of a complex, its vibrations, and single points in four functionals, in PySCF (13 atoms): 353 s on 8 vCPUs (AMD EPYC).", "CCSD(T) in a triple-zeta basis, and MP2 in that and a quadruple-zeta one, in PySCF (9 atoms): 268 s on 8 vCPUs (Intel Xeon).", "CCSD(T) in a triple-zeta basis, and MP2 in that and a quadruple-zeta one, in PySCF, 3 runs (4 to 7 atoms): 7 to 97 s each on 4 vCPUs (AMD EPYC)."]}